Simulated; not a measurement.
{"formula": "HgB12H12", "space_group": "C2/c", "property": "Bader charges", "method": {"name": "r²SCAN, with Bader's analysis of the density", "program": "our DFT code", "known_error": "In our tests on over 100 crystals, our DFT code's and VASP's mean charges of an element differed by 0.01 e in the median, and by about 0.3 e at most, in perchlorates, where our DFT code's match a calculation with all the electrons."}, "notes": ["Sites are numbered by element in the order of the structure's list, and are given only where an element's atoms differ by 0.05 e or more.", "A Bader charge is not an oxidation state: in a salt it's usually smaller, and in an alloy it also counts how the atoms share the space.", "Our own script averages the atoms' charges, and gives any maximum of the density on a bond between two like atoms of a non-metal or metalloid to those atoms.", "The values leave out spin–orbit coupling.", "The remaining notes are on the crystal's structure and ground state.", "The gap in r²SCAN is typically 20 to 30% too narrow, by our tests."], "caution": "The crystal's structure or ground state is in some doubt; see the notes after the results.", "structure": {"cell": {"a": 6.583, "b": 12.75, "c": 11.875, "beta": 99.55}, "sites": [["Hg", "4e", 0, 0.1376, 0.25], ["B", "8f", -0.0005, 0.1594, 0.8935], ["B", "8f", 0.0713, 0.0479, 0.8207], ["B", "8f", 0.073, 0.2727, 0.8213], ["B", "8f", 0.1841, 0.2273, 0.7052], ["B", "8f", 0.1914, 0.0898, 0.7036], ["B", "8f", 0.2355, 0.159, 0.8358], ["H", "8f", -0.0008, 0.1596, -0.0066], ["H", "8f", 0.1021, 0.3412, 0.1035], ["H", "8f", 0.1217, 0.3519, 0.8716], ["H", "8f", 0.1318, 0.0265, 0.3821], ["H", "8f", 0.1775, 0.4598, 0.329], ["H", "8f", 0.1873, 0.2292, 0.3462]], "relaxed_in": "r²SCAN", "starting_structure": "a guess, made by putting other elements into another crystal's structure, and relaxing or resizing it with learned potentials"}, "values": {"mean_charges_e": {"Hg": 0.87, "B": 0.51, "H": -0.58}, "charges_of_unlike_sites_e": {"B1": 0.65, "B2": 0.33, "B3": 0.63, "B4": 0.16, "B5": 0.64, "B6": 0.65, "H1": -0.62, "H2": -0.61, "H3": -0.61, "H4": -0.55, "H5": -0.61, "H6": -0.49}, "mean_basin_volumes_Å3": {"Hg": 22.4, "B": 6.6, "H": 10.6}}, "ground_state": {"method": "r²SCAN", "program": "our DFT code", "energy_above_hull_meV_per_atom": 7, "magnetic_order": "none"}, "notes_on_the_results": {"notes": ["The basins leave out 7% of the cell, where the density is under 0.001 electrons per bohr³.", "The remaining notes are on the crystal's structure and ground state.", "The crystal's relaxation moved far from the starting structure.", "Another structure of this formula, one built by analogy with a form of CaB₁₂H₁₂, in space group P-1, lies 5 meV per atom below the crystal."]}, "run_times": {"this_property": ["Our DFT code, r²SCAN single point with Bader charges (50 atoms, 96 k-points): 31 s on 16 vCPUs (AMD EPYC)."]}}